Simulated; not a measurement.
{"formula": "Fr3RhO3", "space_group": "P2_1/m", "property": "relaxed structure and formation energy", "method": {"name": "r²SCAN+rVV10", "program": "dft", "known_error": "On compounds with a large volume per atom in our tests, it missed measured formation enthalpies by 0.06 eV per atom and volumes by 1.7% on average."}, "notes": ["The values with spin–orbit coupling rest on a further run, with no atom moved. All the others leave it out.", "The hull is built from a list of measured and predicted phases of these elements, in the same method. Most of those were relaxed by a learned potential and then loosely by DFT, which in a few left the potential's cell as it was.", "A label such as Fr1 counts that element's sites, in the structure's order.", "The formation energy is relative to bcc Fr (a calculated form, as the solid has never been made), fcc Rh and O₂ molecules.", "Our list of phases has no other structure of this formula, so none was compared.", "Nearly all the compounds of Fr from which the hull is built are copies of like elements' compounds, so a missing competing phase is likelier than usual.", "Francium has no stable isotope, so this crystal is radioactive."], "caution": "Some of these results are doubtful; see the notes after them.", "values": {"formation_energy_eV_per_atom": -1.201, "energy_above_hull_meV_per_atom": 16, "band_gap_eV": 0.96, "gap_is_direct": false, "least_direct_gap_eV": 1.04, "density_g_per_cm3": 7.34, "volume_Å3_per_atom": 26.49, "magnetic_order": "none", "formation_energy_with_spin_orbit_eV_per_atom": -1.208, "band_gap_with_spin_orbit_eV": 0.95, "least_direct_gap_with_spin_orbit_eV": 1.03, "dimensions_of_bonding": 3, "is_polar": false, "nearest_neighbours_Å": {"Rh–O": 1.83, "Fr–O": 3.02}, "neighbours": {"Fr1 and Fr3": "5 O at 3.02 to 3.38 Å", "Fr2": "5 O (4 at 3.03 to 3.13 and 1 at 3.55 Å) [FrO₅ square pyramid]", "Rh": "3 O (1 at 1.83, 1 at 1.84 and 1 at 1.85 Å) [RhO₃ trigonal plane]", "O1 and O3": "1 Rh at 1.83 to 1.84 Å and 5 Fr at 3.03 to 3.55 Å", "O2": "1 Rh at 1.85 Å and 5 Fr (2 at 3.02, 1 at 3.03 and 2 at 3.11 Å)"}, "shortest_distances_of_other_pairs_Å": {"Fr–Rh": 3.69, "Fr–Fr": 3.87}, "lowest_mixture_of_other_formulas": [{"formula": "Fr4RhO4", "space_group": "C2/m", "share_of_atoms": 0.964, "formation_energy_eV_per_atom": -1.262, "structure_is_by_analogy": true}, {"formula": "Rh", "share_of_atoms": 0.036}], "energy_above_that_mixture_meV_per_atom": 16}, "structure": {"cell": {"a": 7.749, "b": 6.17, "c": 7.927, "beta": 101.87}, "sites": [["Fr", "2e", 0.09, 0.25, 0.3046], ["Fr", "2e", 0.621, 0.25, 0.4013], ["Fr", "2e", 0.6865, 0.25, 0.921], ["Rh", "2e", 0.2017, 0.25, 0.7839], ["O", "2e", 0.2927, 0.25, 0.0162], ["O", "2e", 0.3598, 0.25, 0.6385], ["O", "2e", 0.9646, 0.25, 0.689]], "relaxed_in": "r²SCAN+rVV10", "before_relaxation": {"source": "a guess, made by putting other elements into another crystal's structure, with its cell estimated from like compounds, by learned potentials and a fit to DFT's volumes", "space_group": "P2_1/m", "cell": {"a": 7.78, "b": 6.237, "c": 8.089, "beta": 100.36}, "sites": [["Fr", "2e", 0.0907, 0.25, 0.3177], ["Fr", "2e", 0.6094, 0.25, 0.3874], ["Fr", "2e", 0.6908, 0.25, 0.9187], ["Rh", "2e", 0.2024, 0.25, 0.7888], ["O", "2e", 0.2994, 0.25, 0.0177], ["O", "2e", 0.3657, 0.25, 0.6396], ["O", "2e", 0.9677, 0.25, 0.6815]]}}, "notes_on_the_results": {"notes": ["DFT reaches this structure both by itself and after a learned potential has taken the relaxation's first steps. No distortion of lower symmetry was looked for, except any that an order of spins or orbitals brings, so the crystal may be unstable against one.", "The relaxed crystal is itself among the listed phases, one built by analogy with a form of Cs₃RhO₃.", "No moments survive from a start with parallel spins.", "The band gap is indirect, from the zone-boundary point k = (0.5, 0, −0.5) to a point near k = (0.5, 0.44, 0). The least direct gap lies at the zone-boundary point k = (0, 0, 0.5). Here k is in the reciprocal axes of the conventional cell.", "In our tests on compounds of Rh, Ir, Pd, Pt or Au with oxygen or a halogen, so narrow a gap in r²SCAN+rVV10 was typically 45 to 65% narrower than HSE06's, which may itself be too wide."]}, "run_times": {"relaxation_and_ground_state": ["The learned potential PET-MAD, first guess at the structure, which DFT may not use (14 atoms): 19 s on 4 vCPUs (AMD EPYC).", "r²SCAN+rVV10 single point, 3 runs (14 atoms): from 56 s (36 k-points) to 2.0 min (24 k-points, spin-polarised) on 4 vCPUs (Intel Xeon), summing to 4.4 min.", "r²SCAN+rVV10 single point (14 atoms, 96 k-points): 31 s on 16 vCPUs (Intel Xeon).", "r²SCAN+rVV10 relaxation, 2 runs (14 atoms): 30 s (24 k-points, 5 steps) and 2.2 min (54 k-points, 6 steps) on 16 vCPUs.", "r²SCAN+rVV10 single point with band energies, 3 runs (14 atoms, 60 k-points): from 22 s (bands at 10 k-points) to 42 s (bands at 127 k-points) on 16 vCPUs (Intel Xeon), summing to 1.7 min.", "r²SCAN+rVV10+SOC single point with band energies (14 atoms, 36 k-points, bands at 15 k-points): 2.5 min on 16 vCPUs (Intel Xeon).", "Together these used 2.3 vCPU-hours."]}}